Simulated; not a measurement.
{"formula": "La3IrGa3Sn2", "space_group": "P-62m", "property": "orbital make-up of the electronic states", "method": {"name": "r²SCAN, with Löwdin's projections of the states", "program": "our DFT code", "known_error": "In our tests on 61 crystals, our DFT code and VASP agreed within 0.05 eV on a centre and 1 point on a share nine times in ten, but another choice of orbitals often changes a share by 10 to 60% of itself, and typically moves a centre by 0.1 eV, or by 0.3 for an early metal's d and 0.7 for a metal's p."}, "notes": ["Our DFT code projects the states on free atoms' orbitals, made orthogonal by Löwdin's method, and our own script averages over energy, so counts and shares are approximate.", "A shell's centre is the mean energy of the middle 80% of its filled states, over all its element's atoms, and its marks are the means around their 10% and 90% points. Its count includes its share of the bonds, so a formally empty shell has one too.", "Energies are from the Fermi level, and states are counted down to −12 eV, or −17 for La 5d, Ga 4s, Ga 4p, Sn 5s and Sn 5p. A shell may have gaps between its marks, so its centre is a mean and needn't be a level. Weight in a distant band can pull a mark far out, and the centre too.", "Densities of states are of both spins, and are converged to about 5%, except beside narrow peaks and in dips. Those at the Fermi level are averaged over about 0.1 eV, so beside a steep edge they take in its tail.", "The rest of the states lies in shells that aren't named, such as most elements' outer s, or in no orbital, as between the atoms. Most metals' empty p shells aren't projected on, so their neighbours' counts and shares take in part of that weight.", "The d shell of La is wide enough to take in part of the neighbours' states, so its weight in the filled states and at the Fermi level can be too high.", "The f shell of La is empty in the free atom, so its count is mixed in from other states, and its weight in the filled states and at the Fermi level depends much on the projection.", "These states are calculated without spin–orbit coupling, which would split Ir 5d and Sn 5p."], "values": {"filled_shells": {"La 5d": {"electrons_per_atom": 2.2, "centre_eV": -2.44, "lower_mark_eV": -6.8, "upper_mark_eV": -0.5}, "La 4f": {"electrons_per_atom": 0.2, "centre_eV": -1.9, "lower_mark_eV": -4.6, "upper_mark_eV": -0.5}, "Ir 5d": {"electrons_per_atom": 7.9, "centre_eV": -2.86, "lower_mark_eV": -4.3, "upper_mark_eV": -1.7}, "Ga 4s": {"electrons_per_atom": 1.2, "centre_eV": -6.52, "lower_mark_eV": -9.1, "upper_mark_eV": -2.5}, "Ga 4p": {"electrons_per_atom": 2.0, "centre_eV": -3.17, "lower_mark_eV": -7.5, "upper_mark_eV": -0.8}, "Sn 5s": {"electrons_per_atom": 1.3, "centre_eV": -7.41, "lower_mark_eV": -8.4, "upper_mark_eV": -4.6}, "Sn 5p": {"electrons_per_atom": 2.7, "centre_eV": -2.12, "lower_mark_eV": -4.7, "upper_mark_eV": -0.9}}, "states_at_the_fermi_level_per_eV_per_atom": 0.38, "mean_states_per_eV_per_atom_in_ranges_from_the_fermi_level": {"−1.5 to 0 eV": 0.49, "−0.3 to 0 eV": 0.29, "0 to 0.3 eV": 0.46, "0 to 1.5 eV": 0.65}, "shares_at_the_fermi_level_percent": {"La 5d": 41, "Ga 4p": 17, "Ir 5d": 15, "Ga 4s": 8, "Sn 5p": 8, "La 4f": 5, "Sn 5s": 3, "the rest": 4}, "states_at_the_fermi_level_per_eV_per_atom_of_its_element": {"La 5d": 0.46, "La 4f": 0.06, "Ir 5d": 0.52, "Ga 4s": 0.09, "Ga 4p": 0.19, "Sn 5s": 0.045, "Sn 5p": 0.13}}, "structure": {"cell": {"a": 7.574, "c": 4.494}, "sites": [["La", "3f", 0.387, 0, 0], ["Ir", "1a", 0, 0, 0], ["Ga", "3g", 0.7885, 0, 0.5], ["Sn", "2d", "1/3", "2/3", 0.5]], "relaxed_in": "r²SCAN", "starting_structure": "a guess, made by putting other elements into a known structure and scaling its cell"}, "ground_state": {"method": "r²SCAN", "program": "our DFT code", "energy_above_hull_meV_per_atom": 81, "magnetic_order": "none"}, "notes_on_the_results": {"notes": ["Within 1.5 eV of the Fermi level the density of states, per eV and atom and averaged over about 0.1 eV, is highest (1.15) at the upper end of that range. Within 1.5 eV of the Fermi level it is lowest (0.24) at −0.35 eV."]}, "run_times": {"this_property": ["Our DFT code, r²SCAN single point with density of states (9 atoms, 288 k-points, 1,500-point k-mesh for the density of states): 24 s on 16 vCPUs (AMD EPYC)."]}}